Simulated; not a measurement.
{"material": "P-4m2 InGaSb₂(001) [zincblende (100)] on Pnma AlO₂H(100)", "family": "junctions of semiconductors and insulators", "design": {"substrate": "AlO2H", "film": "InGaSb2", "fit": 1}, "method": "One abrupt interface between two stoichiometric slabs in vacuum, at 0 K, with the film strained to the substrate. Indices are on the axes of each space group's standard setting. Each crystal was relaxed beforehand in r²SCAN+rVV10 in VASP. The learned potential PET-MAD ranked its faces and endings, and with D3 chose the arrangement, and but for magnetic metals and some other magnets set the film's thinning and inner displacements and each slab's far face, which DFT holds as they are. r²SCAN+rVV10 in our DFT code (PAW, 480 eV, dipole correction) relaxed up to 6 Å on each side of the interface, and the same atoms of each slab alone, for up to three pairs of endings. The values are those of the pair with the highest work of separation less the cost of its two cuts, which is the potential's less what the bare slabs gain in DFT. Band edges are those of the unstrained bulk crystals in HSE06, plus any spin–orbit shift from r²SCAN in VASP, lined up by the atoms' potentials in each slab's middle, and followed to the interface along any field there.", "check_against_measurements": {"summary": "The valence offsets were compared with published measurements on 103 pairs, whatever face was measured, and the conduction offsets on 40, many of them derived from measured gaps. They were 0.91 and 0.93 eV off (root mean square). Half of the valence offsets were within 0.38 eV, but 19 missed by over 1 eV, and the worst by 3.9 eV. Sorted afterwards, those with a face that is said to be made neutral by a partly filled plane, or with a warning of a field, did no better than predicting no change, and those with a gap of over 6 eV were about 1.2 eV off. The work and the dipole are unchecked. About a fifth of the library was added after this comparison: most of its magnets, ordered alloys and semimetals, every crystal of over 24 atoms, and those with Pr, Nd or a noble gas.", "properties": {"valence offset": {"bar": "missed, with a mean error in a change of 0.92 eV, against a bar of 0.35 and 1.76 for predicting no change", "least_change_taken_as_resolved": "0.95 eV"}, "conduction offset": {"bar": "missed, with a mean error in a change of 0.70 eV, against a bar of 0.35 and 1.42 for predicting no change", "least_change_taken_as_resolved": "0.95 eV"}}}, "warnings": ["Under this face, InGaSb₂'s ordered cell has planes with unlike shares of In and Ga, where a random alloy's are alike. So its bare levels and the values belong to this ordering and ending, and needn't be the alloy's.", "InGaSb₂ is a small ordered cell, which stands for a crystal whose mixed atoms are usually disordered. Its gap and band edges may differ from a random one's by a few tenths of an eV.", "Nothing tests how far the two crystals would react in time, or whether this interface could be grown. Other faces, endings or oxygen contents can give very different values."], "caution": "Some of these results are doubtful; see the notes after them.", "substrate": {"formula": "AlO2H", "space_group": "Pnma", "lattice_lengths_A": [9.377, 2.834, 4.359], "face": "(100)", "cells_in_the_ending": 1, "outer_planes_before_relaxing": "O, H at 0.3 Å, Al at 0.8 Å, O at 1.4 Å", "on_the_relaxed_bare_face": "each element's outermost atom lies at a depth of 0.0 Å for H, 0.1 Å for O and 1.1 Å for Al", "hse06_gap_eV": 7.85, "r2scan_rvv10_gap_without_spin_orbit_coupling_eV": 6.74, "spin_orbit_coupling_included": false, "bare_ionisation_energy_eV": 7.92, "bare_electron_affinity_eV": 0.07}, "film": {"formula": "InGaSb2", "space_group": "P-4m2", "lattice_lengths_A": [4.445, 4.445, 6.388], "face": "(001)", "cells_in_the_ending": 2, "outer_planes_before_relaxing": "In, Sb₂ at 1.7 Å", "on_the_relaxed_bare_face": "each element's outermost atom lies at a depth of 0.0 Å for In, 0.8 Å for Sb and 2.4 Å for Ga", "note": "The lattice lengths are the unstrained crystal's, and the bare levels the strained film's.", "hse06_gap_eV": 0.11, "r2scan_rvv10_gap_without_spin_orbit_coupling_eV": 0.06, "spin_orbit_coupling_included": true, "bare_ionisation_energy_eV": 4.01, "bare_electron_affinity_eV": 3.89}, "fit": "4 cells of InGaSb₂(001) on 6 of AlO₂H(100), with [010] along [010], in 74.1 Å² and 256 atoms; the film is strained by −1.9% and −4.4% in the plane and +3.3% along its normal", "values": {"valence_offset_eV": 4.02, "conduction_offset_eV": -3.72, "work_of_separation_J_per_m2": 0.4, "shortest_distance_across_A": 2.5, "interface_dipole_eV": 0.11, "alignment": "straddling (type I), with the lower conduction edge in InGaSb₂ and the higher valence edge in InGaSb₂"}, "standard_errors": {}, "definitions": {"valence_offset_eV": "The film's valence edge less the substrate's.", "conduction_offset_eV": "The film's conduction edge less the substrate's.", "work_of_separation_J_per_m2": "The energy to part the interface into two relaxed slabs, with the film still strained.", "shortest_distance_across_A": "The shortest distance between an atom of the substrate and one of the film.", "interface_dipole_eV": "How far joining raises the film's levels against the substrate's, from where a common vacuum level puts them."}, "search": ["the learned potential PET-MAD, with D3's dispersion, relaxed 32 placings of 2 pairs of endings, and has a work of separation of 0.43 J/m² for this one", "AlO₂H ends, before relaxing and in one cell of its face, in O, H at 0.3 Å, Al at 0.8 Å, O at 1.4 Å", "InGaSb₂(001) is made neutral by a partly filled outer plane, and ends, before relaxing and in 2 cells of its face, in In, Sb₂ at 1.7 Å", "InGaSb₂'s indices are on its ordered cell's axes, and its (001) is the (100) face of its parent zincblende"], "other_endings": ["in the same DFT with InGaSb₂ ending in Ga, Sb₂ at 1.5 Å, which ranks 0.02 J/m² behind: valence offset +3.97 eV, conduction offset −3.77 eV, dipole +0.31 eV and work of separation 0.33 J/m², with a bare ionisation energy of 4.26 eV for InGaSb₂ and Ga–O nearest across (its joined cell's furthest atom, of Ga, moved 1.53 Å; less sure, for a rearranged joined cell and a rearranged bare slab)"], "bonding": "shortest distance across 2.50 Å (In–O, the film's atom first); contacts within 1.17 times their covalent radii and 0.7 Å of both atoms' shortest: none", "structure": {"cell_A": [[8.502, 0.0, 0.0], [0.0, 8.719, 0.0], [0.0, 0.0, 57.6]], "symbols": "O H Al O O Al H O O H Al O O Al H O O H Al O O Al H O O H Al O O Al H O O H Al O O Al H O O H Al O O Al H O O H Al O O Al H O O H Al O O Al H O O H Al O O Al H O O H Al O O Al H O O H Al O O Al H O O H Al O O Al H O O H Al O O Al H O O H Al O O Al H O O H Al O O Al H O O H Al O O Al H O O H Al O O Al H O O H Al O O Al H O O H Al O O Al H O O H Al O O Al H O O H Al O O Al H O O H Al O O Al H O O H Al O O Al H O O H Al O O Al H O In Sb Sb Ga Ga Sb Sb In In Sb Sb Ga Ga Sb Sb In In Sb Sb Ga Ga Sb Sb In In Sb Sb Ga Ga Sb Sb In In Sb Sb Ga Ga Sb Sb In In Sb Sb Ga Ga Sb Sb In In Sb Sb Ga Ga Sb Sb In In Sb Sb Ga Ga Sb Sb In", "substrate_atoms": 192, "positions_from_the_learned_potential_A": [[0.71, 0.56, 6.79], [0.71, 1.53, 6.75], [2.13, 4.17, 7.79], [0.71, 3.04, 8.2], [2.13, 0.9, 9.23], [0.71, 1.98, 9.7], [2.12, 3.99, 10.24], [2.13, 3.04, 10.56], [0.71, 1.31, 11.58], [0.71, 0.37, 11.92], [2.13, 2.38, 12.41], [0.71, 3.46, 12.93], [2.13, 1.28, 13.91], [0.71, 0.2, 14.42], [2.13, 2.55, 14.91], [2.13, 3.49, 15.26], [0.71, 0.87, 16.27], [0.71, 1.81, 16.61], [2.13, 4.16, 17.1], [0.71, 3.08, 17.62], [2.13, 0.9, 18.59], [0.71, 1.98, 19.11], [2.13, 3.99, 19.6], [2.13, 3.05, 19.94], [0.71, 1.32, 20.97], [0.72, 0.38, 21.28], [2.13, 2.4, 21.77], [0.71, 3.46, 22.32], [2.13, 1.34, 23.29], [0.7, 0.2, 23.74], [2.12, 2.65, 24.25], [2.12, 3.55, 24.73], [0.71, 4.92, 6.79], [0.71, 5.89, 6.75], [2.13, 8.53, 7.79], [0.71, 7.4, 8.2], [2.13, 5.26, 9.23], [0.71, 6.34, 9.7], [2.12, 8.35, 10.24], [2.13, 7.4, 10.56], [0.71, 5.67, 11.58], [0.71, 4.73, 11.92], [2.13, 6.74, 12.41], [0.71, 7.82, 12.93], [2.13, 5.64, 13.91], [0.71, 4.56, 14.42], [2.13, 6.91, 14.91], [2.13, 7.85, 15.26], [0.71, 5.23, 16.27], [0.71, 6.17, 16.61], [2.13, 8.52, 17.1], [0.71, 7.44, 17.62], [2.13, 5.26, 18.59], [0.71, 6.34, 19.11], [2.13, 8.35, 19.6], [2.13, 7.41, 19.94], [0.72, 5.67, 20.98], [0.7, 4.73, 21.3], [2.12, 6.72, 21.85], [0.72, 7.8, 22.33], [2.12, 5.62, 23.37], [0.69, 4.55, 23.75], [2.13, 7.57, 25.41], [2.13, 8.36, 24.84], [3.54, 0.56, 6.79], [3.54, 1.53, 6.75], [4.96, 4.17, 7.79], [3.54, 3.04, 8.2], [4.96, 0.9, 9.23], [3.54, 1.98, 9.7], [4.96, 3.99, 10.24], [4.96, 3.04, 10.56], [3.54, 1.31, 11.58], [3.54, 0.37, 11.92], [4.96, 2.38, 12.41], [3.54, 3.46, 12.93], [4.96, 1.28, 13.91], [3.54, 0.2, 14.42], [4.96, 2.55, 14.91], [4.96, 3.49, 15.26], [3.54, 0.87, 16.27], [3.54, 1.81, 16.61], [4.96, 4.16, 17.1], [3.54, 3.08, 17.62], [4.96, 0.9, 18.59], [3.54, 1.98, 19.11], [4.96, 3.99, 19.6], [4.96, 3.05, 19.94], [3.54, 1.32, 20.97], [3.53, 0.38, 21.28], [4.96, 2.38, 21.82], [3.54, 3.46, 22.31], [4.96, 1.3, 23.31], [3.56, 0.2, 23.74], [4.97, 3.13, 25.35], [4.96, 3.92, 24.8], [3.54, 4.92, 6.79], [3.54, 5.89, 6.75], [4.96, 8.53, 7.79], [3.54, 7.4, 8.2], [4.96, 5.26, 9.23], [3.54, 6.34, 9.7], [4.96, 8.35, 10.24], [4.96, 7.4, 10.56], [3.54, 5.67, 11.58], [3.54, 4.73, 11.92], [4.96, 6.74, 12.41], [3.54, 7.82, 12.93], [4.96, 5.64, 13.91], [3.54, 4.56, 14.42], [4.96, 6.91, 14.91], [4.96, 7.85, 15.26], [3.54, 5.23, 16.27], [3.54, 6.17, 16.61], [4.96, 8.52, 17.1], [3.54, 7.44, 17.62], [4.96, 5.26, 18.59], [3.54, 6.34, 19.11], [4.96, 8.35, 19.6], [4.96, 7.41, 19.94], [3.54, 5.68, 20.98], [3.55, 4.73, 21.3], [4.96, 6.74, 21.79], [3.53, 7.8, 22.33], [4.96, 5.68, 23.3], [3.56, 4.55, 23.75], [4.95, 7.09, 24.46], [5.0, 8.04, 24.69], [6.38, 0.56, 6.79], [6.38, 1.53, 6.75], [7.79, 4.17, 7.79], [6.38, 3.04, 8.2], [7.79, 0.9, 9.23], [6.38, 1.98, 9.7], [7.79, 3.99, 10.24], [7.79, 3.04, 10.56], [6.38, 1.31, 11.58], [6.38, 0.37, 11.92], [7.79, 2.38, 12.41], [6.38, 3.46, 12.93], [7.79, 1.28, 13.91], [6.38, 0.2, 14.42], [7.79, 2.55, 14.91], [7.79, 3.49, 15.26], [6.38, 0.87, 16.27], [6.38, 1.81, 16.61], [7.79, 4.16, 17.1], [6.38, 3.08, 17.62], [7.79, 0.9, 18.59], [6.38, 1.98, 19.11], [7.79, 3.99, 19.6], [7.79, 3.05, 19.94], [6.38, 1.33, 20.97], [6.38, 0.37, 21.26], [7.79, 2.38, 21.83], [6.38, 3.46, 22.32], [7.8, 1.3, 23.32], [6.38, 0.2, 23.67], [7.79, 3.12, 25.35], [7.79, 3.92, 24.8], [6.38, 4.92, 6.79], [6.38, 5.89, 6.75], [7.79, 8.53, 7.79], [6.38, 7.4, 8.2], [7.79, 5.26, 9.23], [6.38, 6.34, 9.7], [7.79, 8.35, 10.24], [7.79, 7.4, 10.56], [6.38, 5.67, 11.58], [6.38, 4.73, 11.92], [7.79, 6.74, 12.41], [6.38, 7.82, 12.93], [7.79, 5.64, 13.91], [6.38, 4.56, 14.42], [7.79, 6.91, 14.91], [7.79, 7.85, 15.26], [6.38, 5.23, 16.27], [6.38, 6.17, 16.61], [7.79, 8.52, 17.1], [6.38, 7.44, 17.62], [7.79, 5.26, 18.59], [6.38, 6.34, 19.11], [7.79, 8.35, 19.6], [7.79, 7.41, 19.94], [6.38, 5.67, 20.96], [6.38, 4.73, 21.28], [7.8, 6.74, 21.78], [6.38, 7.81, 22.26], [7.79, 5.68, 23.3], [6.38, 4.56, 23.75], [7.8, 7.08, 24.44], [7.76, 8.04, 24.69], [2.12, 6.23, 50.85], [2.13, 0.18, 50.6], [2.13, 3.57, 50.6], [4.25, 8.41, 49.0], [4.26, 4.06, 48.99], [8.48, 1.88, 47.45], [4.28, 1.87, 47.45], [2.13, 6.23, 45.66], [2.13, 1.87, 45.66], [2.13, 8.41, 43.92], [2.13, 4.05, 43.92], [4.26, 8.41, 42.37], [4.26, 4.05, 42.37], [0.0, 1.87, 40.86], [4.26, 1.87, 40.86], [2.13, 6.23, 39.06], [2.13, 1.87, 39.06], [2.13, 8.41, 37.33], [2.13, 4.05, 37.33], [4.26, 8.41, 35.77], [4.26, 4.05, 35.77], [0.0, 1.87, 34.26], [4.26, 1.87, 34.26], [2.13, 6.23, 32.47], [2.13, 1.87, 32.47], [2.14, 8.44, 30.8], [2.14, 4.01, 30.77], [4.16, 8.36, 29.14], [4.25, 4.06, 29.16], [8.09, 1.85, 27.64], [4.68, 1.85, 27.64], [2.13, 2.52, 26.86], [6.38, 1.87, 50.85], [6.38, 4.54, 50.6], [6.39, 7.93, 50.6], [0.0, 4.05, 49.0], [0.01, 8.41, 48.99], [4.23, 6.24, 47.45], [0.03, 6.23, 47.45], [6.38, 1.87, 45.66], [6.38, 6.23, 45.66], [6.38, 4.05, 43.92], [6.38, 8.41, 43.92], [0.0, 4.05, 42.37], [0.0, 8.41, 42.37], [4.26, 6.23, 40.86], [0.0, 6.23, 40.86], [6.38, 1.87, 39.06], [6.38, 6.23, 39.06], [6.38, 4.05, 37.33], [6.38, 8.41, 37.33], [0.0, 4.05, 35.77], [0.0, 8.41, 35.77], [4.26, 6.23, 34.26], [0.0, 6.23, 34.26], [6.38, 1.87, 32.47], [6.38, 6.23, 32.47], [6.39, 4.09, 30.72], [6.39, 8.37, 30.67], [0.03, 4.07, 29.16], [0.12, 8.36, 29.15], [3.62, 6.17, 27.61], [0.66, 6.17, 27.61], [6.4, 7.65, 26.9]], "relaxed_positions_A": [[0.71, 0.56, 6.79], [0.71, 1.53, 6.75], [2.13, 4.17, 7.79], [0.71, 3.04, 8.2], [2.13, 0.9, 9.23], [0.71, 1.98, 9.7], [2.12, 3.99, 10.24], [2.13, 3.04, 10.56], [0.71, 1.31, 11.58], [0.71, 0.37, 11.92], [2.13, 2.38, 12.41], [0.71, 3.46, 12.93], [2.13, 1.28, 13.91], [0.71, 0.2, 14.42], [2.13, 2.55, 14.91], [2.13, 3.49, 15.26], [0.71, 0.87, 16.27], [0.71, 1.81, 16.61], [2.13, 4.16, 17.1], [0.71, 3.08, 17.62], [2.13, 0.9, 18.59], [0.71, 1.98, 19.11], [2.13, 3.99, 19.6], [2.13, 3.05, 19.94], [0.71, 1.31, 20.95], [0.73, 0.37, 21.26], [2.13, 2.39, 21.78], [0.71, 3.45, 22.3], [2.13, 1.32, 23.28], [0.69, 0.19, 23.75], [2.13, 2.66, 24.24], [2.13, 3.55, 24.71], [0.71, 4.92, 6.79], [0.71, 5.89, 6.75], [2.13, 8.53, 7.79], [0.71, 7.4, 8.2], [2.13, 5.26, 9.23], [0.71, 6.34, 9.7], [2.12, 8.35, 10.24], [2.13, 7.4, 10.56], [0.71, 5.67, 11.58], [0.71, 4.73, 11.92], [2.13, 6.74, 12.41], [0.71, 7.82, 12.93], [2.13, 5.64, 13.91], [0.71, 4.56, 14.42], [2.13, 6.91, 14.91], [2.13, 7.85, 15.26], [0.71, 5.23, 16.27], [0.71, 6.17, 16.61], [2.13, 8.52, 17.1], [0.71, 7.44, 17.62], [2.13, 5.26, 18.59], [0.71, 6.34, 19.11], [2.13, 8.35, 19.6], [2.13, 7.41, 19.94], [0.72, 5.67, 20.97], [0.71, 4.72, 21.28], [2.13, 6.71, 21.85], [0.73, 7.8, 22.32], [2.13, 5.61, 23.36], [0.7, 4.54, 23.76], [2.13, 7.53, 25.36], [2.13, 8.35, 24.84], [3.54, 0.56, 6.79], [3.54, 1.53, 6.75], [4.96, 4.17, 7.79], [3.54, 3.04, 8.2], [4.96, 0.9, 9.23], [3.54, 1.98, 9.7], [4.96, 3.99, 10.24], [4.96, 3.04, 10.56], [3.54, 1.31, 11.58], [3.54, 0.37, 11.92], [4.96, 2.38, 12.41], [3.54, 3.46, 12.93], [4.96, 1.28, 13.91], [3.54, 0.2, 14.42], [4.96, 2.55, 14.91], [4.96, 3.49, 15.26], [3.54, 0.87, 16.27], [3.54, 1.81, 16.61], [4.96, 4.16, 17.1], [3.54, 3.08, 17.62], [4.96, 0.9, 18.59], [3.54, 1.98, 19.11], [4.96, 3.99, 19.6], [4.96, 3.05, 19.94], [3.54, 1.31, 20.95], [3.52, 0.37, 21.26], [4.96, 2.37, 21.83], [3.54, 3.45, 22.3], [4.96, 1.29, 23.29], [3.57, 0.19, 23.75], [4.98, 3.03, 25.24], [4.97, 3.89, 24.78], [3.54, 4.92, 6.79], [3.54, 5.89, 6.75], [4.96, 8.53, 7.79], [3.54, 7.4, 8.2], [4.96, 5.26, 9.23], [3.54, 6.34, 9.7], [4.96, 8.35, 10.24], [4.96, 7.4, 10.56], [3.54, 5.67, 11.58], [3.54, 4.73, 11.92], [4.96, 6.74, 12.41], [3.54, 7.82, 12.93], [4.96, 5.64, 13.91], [3.54, 4.56, 14.42], [4.96, 6.91, 14.91], [4.96, 7.85, 15.26], [3.54, 5.23, 16.27], [3.54, 6.17, 16.61], [4.96, 8.52, 17.1], [3.54, 7.44, 17.62], [4.96, 5.26, 18.59], [3.54, 6.34, 19.11], [4.96, 8.35, 19.6], [4.96, 7.41, 19.94], [3.54, 5.67, 20.97], [3.55, 4.73, 21.28], [4.96, 6.74, 21.81], [3.53, 7.8, 22.32], [4.96, 5.66, 23.28], [3.56, 4.54, 23.75], [4.94, 7.14, 24.68], [4.97, 8.11, 24.71], [6.38, 0.56, 6.79], [6.38, 1.53, 6.75], [7.79, 4.17, 7.79], [6.38, 3.04, 8.2], [7.79, 0.9, 9.23], [6.38, 1.98, 9.7], [7.79, 3.99, 10.24], [7.79, 3.04, 10.56], [6.38, 1.31, 11.58], [6.38, 0.37, 11.92], [7.79, 2.38, 12.41], [6.38, 3.46, 12.93], [7.79, 1.28, 13.91], [6.38, 0.2, 14.42], [7.79, 2.55, 14.91], [7.79, 3.49, 15.26], [6.38, 0.87, 16.27], [6.38, 1.81, 16.61], [7.79, 4.16, 17.1], [6.38, 3.08, 17.62], [7.79, 0.9, 18.59], [6.38, 1.98, 19.11], [7.79, 3.99, 19.6], [7.79, 3.05, 19.94], [6.38, 1.32, 20.95], [6.38, 0.37, 21.26], [7.79, 2.37, 21.83], [6.38, 3.45, 22.3], [7.8, 1.29, 23.29], [6.38, 0.19, 23.73], [7.78, 3.04, 25.25], [7.78, 3.89, 24.78], [6.38, 4.92, 6.79], [6.38, 5.89, 6.75], [7.79, 8.53, 7.79], [6.38, 7.4, 8.2], [7.79, 5.26, 9.23], [6.38, 6.34, 9.7], [7.79, 8.35, 10.24], [7.79, 7.4, 10.56], [6.38, 5.67, 11.58], [6.38, 4.73, 11.92], [7.79, 6.74, 12.41], [6.38, 7.82, 12.93], [7.79, 5.64, 13.91], [6.38, 4.56, 14.42], [7.79, 6.91, 14.91], [7.79, 7.85, 15.26], [6.38, 5.23, 16.27], [6.38, 6.17, 16.61], [7.79, 8.52, 17.1], [6.38, 7.44, 17.62], [7.79, 5.26, 18.59], [6.38, 6.34, 19.11], [7.79, 8.35, 19.6], [7.79, 7.41, 19.94], [6.38, 5.67, 20.95], [6.38, 4.73, 21.26], [7.8, 6.74, 21.81], [6.38, 7.81, 22.28], [7.79, 5.66, 23.29], [6.38, 4.55, 23.73], [7.82, 7.13, 24.66], [7.79, 8.1, 24.71], [2.13, 6.12, 50.72], [2.14, 0.06, 50.47], [2.14, 3.46, 50.47], [4.26, 8.3, 48.87], [4.27, 3.94, 48.86], [8.49, 1.76, 47.32], [4.29, 1.76, 47.32], [2.14, 6.11, 45.53], [2.14, 1.75, 45.53], [2.14, 8.29, 43.79], [2.14, 3.93, 43.79], [4.27, 8.29, 42.24], [4.27, 3.93, 42.24], [0.01, 1.75, 40.73], [4.26, 1.75, 40.73], [2.14, 6.11, 38.93], [2.14, 1.75, 38.93], [2.14, 8.29, 37.2], [2.14, 3.93, 37.2], [4.27, 8.29, 35.64], [4.27, 3.93, 35.64], [0.01, 1.75, 34.13], [4.26, 1.75, 34.13], [2.14, 6.11, 32.34], [2.14, 1.75, 32.34], [2.14, 8.32, 30.62], [2.14, 3.9, 30.62], [4.23, 8.28, 29.02], [4.25, 3.9, 29.04], [8.0, 1.73, 27.47], [4.77, 1.73, 27.47], [2.13, 2.16, 26.78], [6.39, 1.76, 50.72], [6.39, 4.42, 50.47], [6.4, 7.82, 50.47], [0.01, 3.94, 48.87], [0.02, 8.3, 48.86], [4.24, 6.12, 47.32], [0.04, 6.12, 47.32], [6.39, 1.75, 45.53], [6.39, 6.11, 45.53], [6.39, 3.93, 43.79], [6.39, 8.29, 43.79], [0.01, 3.93, 42.24], [0.01, 8.29, 42.24], [4.26, 6.11, 40.73], [0.01, 6.11, 40.73], [6.39, 1.75, 38.93], [6.39, 6.11, 38.93], [6.39, 3.93, 37.2], [6.39, 8.29, 37.2], [0.01, 3.93, 35.64], [0.01, 8.29, 35.64], [4.26, 6.11, 34.13], [0.01, 6.11, 34.13], [6.39, 1.75, 32.34], [6.39, 6.11, 32.34], [6.39, 3.97, 30.6], [6.39, 8.26, 30.58], [0.03, 3.9, 29.03], [0.05, 8.28, 29.01], [3.68, 6.08, 27.46], [0.59, 6.08, 27.44], [6.39, 6.1, 27.23]], "largest_force_eV_per_A": 0.136}, "notes_on_the_results": {"warnings": ["InGaSb₂'s bare levels, and so the dipole, are those of its partly filled plane, and may be far from a real surface's. So may the line-up, where the crystals hardly bond.", "r²SCAN inverts InGaSb₂'s bands, at least with spin–orbit coupling, so its shifts are those of its p and s levels at Γ, which were told apart once beforehand. Its edges are less sure for that.", "The joined cell has rearranged, moving an atom of H in AlO₂H by 1.2 Å and an atom of In in InGaSb₂ by 1.5 Å, and another search could end elsewhere.", "Alone, the slab of InGaSb₂ has rearranged, moving an atom of In by 1.7 Å. Its bare levels are that slab's, and the work is measured against it."]}, "run_times": ["structure search with the learned potential PET-MAD and D3 (256 atoms): 849 s on 16 vCPUs (AMD EPYC).", "r²SCAN+rVV10 potentials and edges of a bulk crystal in our DFT code, 2 runs (4 to 16 atoms): 4 to 8 s each on 16 vCPUs (AMD EPYC).", "HSE06 band edges of a bulk crystal in our DFT code, 2 runs (4 to 16 atoms): 5 to 6 s each on 16 vCPUs (AMD EPYC).", "r²SCAN+rVV10 relaxation of a slab in our DFT code, 6 runs (64 to 256 atoms): 82 to 2,577 s each on 16 vCPUs (AMD EPYC, Intel Xeon).", "r²SCAN+rVV10 single point of a slab in our DFT code, 2 runs (256 atoms): 234 to 301 s each on 60 vCPUs (AMD EPYC, Intel Xeon).", "r²SCAN+rVV10 single point of a slab in our DFT code, 3 runs (64 to 192 atoms): 46 to 108 s each on 16 vCPUs (AMD EPYC)."]}